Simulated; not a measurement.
{"property": "how strain changes a point defect's energies", "host": "β-Si3N4", "formula": "Si3N4", "defect": "Bi on a site of Si", "symbol": "Bi_Si", "method": "Plane-wave PAW DFT, in a supercell of 168 sites with one k-point away from Γ, Gaussian smearing of 0.01 eV and no symmetry, at 0 K and without vibrations, dispersion or spin–orbit coupling. Each charge starts from its own lowest site, structure and spin, which a search of many sites, rebonded shapes and random moves had found in r²SCAN and HSE06, without strain. HSE06 relaxed the atoms to 0.005 eV/Å without strain, and to 0.01 at each strain of the series. DD-r²SCAN and r²SCAN each moved the atoms again, without strain. Each method has its own lattice and elastic constants, and its cutoff's middle is 510 eV in HSE06, 570 eV in DD-r²SCAN and 570 eV in r²SCAN. DD-r²SCAN is a dielectric-dependent global hybrid on r²SCAN, whose 24.8% of exact exchange is the inverse of r²SCAN's optical permittivity. Each relaxed cell was searched for lower electronic states, with an open shell's net spin held. A strained one starts from the unstrained structure and magnetic order, so another form may come lower under strain. Dipoles come from the stress less the perfect supercell's, averaged over the defect's own symmetry. Charged formation energies have Kumagai and Oba's correction, with r²SCAN's static permittivity and its slope in the strain. Their dipoles take the band edge's own slope, in place of the program's estimated offset.", "known_error": "Against measurements, and as a share of their mean size, HSE06 missed the volumes of 12 dopants in Si, Ge, GaAs and diamond by 20% on average, the pressure shifts of 16 levels in Si, Ge, GaAs and InP by 19%, and the traceless dipoles of 6 defects in Si and diamond by 26%, with every clear sign right. Most of those levels' shifts are largely the band's own. No other host was checked, and so no oxide or nitride.", "definitions": "Strain and stress are positive in tension. The conventional cell's a lies along x and its b in the plane of x and y, and tensors are listed as xx, yy, zz, yz, xz and xy. The elastic dipole is minus the formation energy's slope in the strain, with the atoms' chemical potentials fixed. The relaxation volume is that energy's slope in the pressure, where 1 Å³ is 6.24 meV/GPa. It's the crystal's change of volume at a fixed number of sites. An atom's listed neighbours are only its nearest, and may leave out bonds that are over about a tenth longer. A charged defect's values depend on where its electrons go, and have the Fermi level tied to the valence band's top unless they name the conduction band. Where a strain splits either edge, dipoles and slopes take its mean, while the series takes the highest valence state and the lowest conduction one. Under biaxial strain the crystal is a film on the named plane with a free face, and under uniaxial stress a bar along the named direction with free sides, both by linear elasticity. Slopes are for the printed orientation under each equivalent plane or direction. The series takes at each sign the one that lowers the energy most, as if the defect could turn. Each charge is oriented and turned by itself, so the difference of two charges' printed slopes needn't be a level's. The values hold only for the printed form and its copies under the host's symmetry. Any form on an unlike site or along an unlike bond wasn't strained, though it can lie close in energy and have slopes of the other sign.", "notes": ["By the search it can also take the charge -3, at which it wasn't strained.", "All the methods share a supercell and k-point that needn't have the host's symmetry. Where an unpaired electron has nearly equal orbitals to choose from, that can pick one or turn the dipole."], "host_crystal": {"space_group": "P6_3/m", "a_b_c_Å": {"HSE06": [7.598, 7.598, 2.903], "DD-r²SCAN": [7.566, 7.566, 2.892], "r²SCAN": [7.605, 7.605, 2.906]}, "volume_per_atom_Å3": {"HSE06": 10.36, "DD-r²SCAN": 10.24, "r²SCAN": 10.4}, "bulk_modulus_GPa": {"HSE06": 257, "DD-r²SCAN": 269, "r²SCAN": 254}, "elastic_constants_in_HSE06_GPa": {"C11": 439, "C12": 199, "C13": 116, "C33": 571, "C44": 109, "C66": 120}, "band_gap_eV": {"HSE06": 5.78, "DD-r²SCAN": 7.01, "r²SCAN": 4.99}, "gap_under_pressure_meV_per_GPa": {"HSE06": 13.8, "DD-r²SCAN": 14.1, "r²SCAN": 14.4}, "dipole_to_add_per_unit_charge_for_the_conduction_band_in_HSE06_eV": [-4.3, -4.3, 21.1, 0.0, 0.0, 0.0]}, "states": [{"charge": 1, "net_spin_μB": 0, "structure_in_HSE06": {"point_group_within_0.1_Å": "m", "in_words": "One Bi has 4 N at 2.00 to 2.02 Å, and lies on a site of Si, which in the perfect crystal has 4 neighbours at a mean 1.73 Å. The host's other largest moves are N by 0.31 Å, N by 0.31 Å and N by 0.30 Å.", "nearest_atoms_Å": ["Bi 0.00 0.00 0.00", "N 1.89 0.67 0.00", "N -0.98 0.38 -1.71", "N -0.98 0.38 1.71", "N 0.23 -2.01 0.00"]}, "Bader_charges_and_volumes_in_HSE06": "Bi +2.24 e and 14.5 Å³; the perfect host's N -2.39 e and 15.7 Å³; the perfect host's Si +3.19 e and 3.2 Å³", "elastic_dipole_eV": {"HSE06": [22.0, 19.7, 22.2, 0.0, 0.0, -0.3], "DD-r²SCAN": [22.8, 20.4, 23.0, 0.0, 0.0, -0.3], "r²SCAN": [22.6, 20.0, 23.1, 0.0, 0.0, -0.4]}, "relaxation_volume_Å3": {"HSE06": 13.3, "DD-r²SCAN": 13.1, "r²SCAN": 13.8}, "relaxation_volume_with_the_Fermi_level_at_the_conduction_band_Å3": {"HSE06": 15.5, "DD-r²SCAN": 15.4, "r²SCAN": 16.1}, "slopes_of_the_formation_energy": {"meV_per_%_of_biaxial_strain": {"(0 0 1)": {"HSE06": -326, "DD-r²SCAN": -339, "r²SCAN": -334}}, "meV_per_%_of_strain_under_uniaxial_stress": {"[1 0 0]": {"HSE06": -110, "DD-r²SCAN": -115, "r²SCAN": -115}, "[1 1 0]": {"HSE06": -82, "DD-r²SCAN": -85, "r²SCAN": -82}, "[0 1 0]": {"HSE06": -90, "DD-r²SCAN": -93, "r²SCAN": -93}}}}, {"charge": -1, "net_spin_μB": 0, "structure_in_HSE06": {"point_group_within_0.1_Å": "m", "in_words": "One Bi lies between the sites, with 3 N at 2.13 to 2.16 Å and 1 N at 2.54 Å. A site of Si, which in the perfect crystal has 4 neighbours at a mean 1.73 Å, is empty, with 4 N at 1.80 to 1.97 Å from its middle. The host's other largest moves are N by 0.30 Å.", "nearest_atoms_Å": ["Bi 0.76 0.50 0.00", "N -2.42 -1.20 0.00", "N 0.28 -0.92 1.56", "N 0.28 -0.92 -1.56", "N -1.16 1.43 0.00", "N 2.55 -1.30 0.00"]}, "Bader_charges_and_volumes_in_HSE06": "Bi +1.64 e and 18.7 Å³", "elastic_dipole_eV": {"HSE06": [19.5, 22.4, 8.5, 0.0, 0.0, -13.0], "DD-r²SCAN": [20.4, 23.5, 8.5, 0.0, 0.0, -13.8], "r²SCAN": [20.1, 22.8, 8.5, 0.0, 0.0, -13.2]}, "relaxation_volume_Å3": {"HSE06": 10.7, "DD-r²SCAN": 10.6, "r²SCAN": 11.0}, "relaxation_volume_with_the_Fermi_level_at_the_conduction_band_Å3": {"HSE06": 8.5, "DD-r²SCAN": 8.4, "r²SCAN": 8.7}, "slopes_of_the_formation_energy": {"meV_per_%_of_biaxial_strain": {"(0 0 1)": {"HSE06": -384, "DD-r²SCAN": -405, "r²SCAN": -395}}, "meV_per_%_of_strain_under_uniaxial_stress": {"[1 0 0]": {"HSE06": -91, "DD-r²SCAN": -94, "r²SCAN": -95}, "[1 1 0]": {"HSE06": 39, "DD-r²SCAN": 42, "r²SCAN": 39}, "[0 1 0]": {"HSE06": -281, "DD-r²SCAN": -298, "r²SCAN": -286}}}}, {"charge": -2, "net_spin_μB": 1, "structure_in_HSE06": {"point_group_within_0.04_Å": "m", "in_words": "One Bi lies between the sites, with 1 N at 2.17 Å, 2 N at 2.38 to 2.39 Å and 1 N at 2.54 Å. A site of Si, which in the perfect crystal has 4 neighbours at a mean 1.73 Å, is empty, with 4 N at 1.84 to 1.97 Å from its middle. The largest moments, in μB, are 0.48 on Bi.", "nearest_atoms_Å": ["Bi -0.91 0.43 0.00", "N 2.37 -1.54 0.00", "N 0.90 0.67 -1.54", "N 0.90 0.67 1.54", "N -0.58 -1.72 0.00", "N -0.07 2.83 0.00"]}, "Bader_charges_and_volumes_in_HSE06": "Bi +1.14 e and 21.7 Å³", "elastic_dipole_eV": {"HSE06": [14.3, 30.7, 9.9, 0.0, 0.0, 7.6], "DD-r²SCAN": [15.1, 32.4, 9.8, 0.0, 0.0, 8.0], "r²SCAN": [14.8, 31.5, 9.8, 0.0, 0.0, 7.6]}, "relaxation_volume_Å3": {"HSE06": 11.6, "DD-r²SCAN": 11.6, "r²SCAN": 12.0}, "relaxation_volume_with_the_Fermi_level_at_the_conduction_band_Å3": {"HSE06": 7.2, "DD-r²SCAN": 7.1, "r²SCAN": 7.4}, "slopes_of_the_formation_energy": {"meV_per_%_of_biaxial_strain": {"(0 0 1)": {"HSE06": -410, "DD-r²SCAN": -435, "r²SCAN": -424}}, "meV_per_%_of_strain_under_uniaxial_stress": {"[1 0 0]": {"HSE06": -2, "DD-r²SCAN": -2, "r²SCAN": -4}, "[1 1 0]": {"HSE06": -269, "DD-r²SCAN": -286, "r²SCAN": -275}, "[0 1 0]": {"HSE06": -83, "DD-r²SCAN": -88, "r²SCAN": -89}}}}], "levels": [{"transition": "(+1/-1)", "above_the_valence_band_eV": {"HSE06": 1.98, "DD-r²SCAN": 2.51, "r²SCAN": 1.27}, "growth_of_its_distance_from_the_valence_band_meV_per_GPa": {"HSE06": -8, "DD-r²SCAN": -8, "r²SCAN": -9}, "growth_of_its_distance_from_the_conduction_band_meV_per_GPa": {"HSE06": 22, "DD-r²SCAN": 22, "r²SCAN": 23}}, {"transition": "(-1/-2)", "above_the_valence_band_eV": {"HSE06": 4.85, "DD-r²SCAN": 5.43, "r²SCAN": 4.16}, "growth_of_its_distance_from_the_valence_band_meV_per_GPa": {"HSE06": 6, "DD-r²SCAN": 6, "r²SCAN": 6}, "growth_of_its_distance_from_the_conduction_band_meV_per_GPa": {"HSE06": 8, "DD-r²SCAN": 8, "r²SCAN": 8}}], "agreement_of_the_methods": "Each of the defect's volumes and slopes has 3 methods. Of the 21 that aren't close to zero, they agree on every sign, and their range is a median 5% of the largest size. They agree on the order of the charges' volumes.", "series_in_HSE06": {"hydrostatic_pressure": {"volume_change_%": [-1.5, 0.0, 1.5], "pressure_GPa": [3.96, 0.0, -3.74], "band_gap_eV": [5.837, 5.784, 5.731], "charge_+1": {"change_in_formation_energy_meV": [322, 0, -315], "the_same_at_the_conduction_band_meV": [375, 0, -368], "mean_distance_from_Bi_to_its_4_nearest_N_Å": [2.0, 2.008, 2.016]}, "charge_-1": {"change_in_formation_energy_meV": [252, 0, -262], "mean_distance_from_Bi_to_its_3_nearest_N_Å": [2.146, 2.152, 2.158]}, "charge_-2": {"change_in_formation_energy_meV": [272, 0, -286], "mean_distance_from_Bi_to_its_3_nearest_N_Å": [2.303, 2.312, 2.322]}, "(+1/-1)_above_the_valence_band_eV": [1.943, 1.978, 2.005], "(-1/-2)_above_the_valence_band_eV": [4.869, 4.849, 4.826]}, "biaxial_strain_on_(0 0 1)": {"strain_%": [-2.0, -1.0, 0.0, 1.0, 2.0], "stress_GPa": [-12.24, -6.02, 0.0, 5.8, 11.34], "volume_change_per_unit_strain": 1.59, "band_gap_eV": [5.433, 5.61, 5.784, 5.918, 5.763], "rise_of_the_valence_top_beyond_its_mean_slope_meV": [2, 1, 0, 1, 4], "charge_+1": {"change_in_formation_energy_meV": [647, 325, 0, -325, -647], "the_same_at_the_conduction_band_meV": [296, 151, 0, -191, -668], "mean_distance_from_Bi_to_its_4_nearest_N_Å": [1.993, 2.001, 2.008, 2.016, 2.025]}, "charge_-1": {"change_in_formation_energy_meV": [723, 374, 0, -396, -814], "mean_distance_from_Bi_to_its_3_nearest_N_Å": [2.142, 2.147, 2.152, 2.158, 2.163]}, "charge_-2": {"change_in_formation_energy_meV": [768, 396, 0, -421, -868], "mean_distance_from_Bi_to_its_3_nearest_N_Å": [2.295, 2.303, 2.312, 2.321, 2.33]}, "(+1/-1)_above_the_valence_band_eV": [2.016, 2.003, 1.978, 1.943, 1.895], "(-1/-2)_above_the_valence_band_eV": [4.893, 4.872, 4.849, 4.824, 4.796]}, "uniaxial_stress_along_[1 0 0]_unless_another_is_named": {"strain_%": [-1.0, 0.0, 1.0], "stress_GPa": [-3.38, 0.0, 3.43], "volume_change_per_unit_strain": 0.46, "band_gap_eV": [5.732, 5.784, 5.831], "charge_+1": {"direction": ["[1 1 0]", null, "[1 0 0]"], "change_in_formation_energy_meV": [80, 0, -111], "the_same_at_the_conduction_band_meV": [28, 0, -64], "mean_distance_from_Bi_to_its_4_nearest_N_Å": [2.007, 2.008, 2.012]}, "charge_-1": {"direction": ["[1 1 0]", null, "[0 1 0]"], "change_in_formation_energy_meV": [-41, 0, -274], "mean_distance_from_Bi_to_its_3_nearest_N_Å": [2.153, 2.152, 2.154]}, "charge_-2": {"direction": ["[1 0 0]", null, "[1 1 0]"], "change_in_formation_energy_meV": [-2, 0, -267], "mean_distance_from_Bi_to_its_3_nearest_N_Å": [2.311, 2.312, 2.313]}, "(+1/-1)_above_the_valence_band_eV": [1.918, 1.978, 1.897], "(-1/-2)_above_the_valence_band_eV": [4.888, 4.849, 4.856]}}, "run_times": ["HSE06 relaxation and search for lower states of the perfect supercell, in the DFT code (168 atoms): 25 s on one H200.", "HSE06 relaxation and search for lower states, in the DFT code, 3 runs (168 atoms): 1,499 to 2,346 s each on 8 vCPUs (AMD EPYC 9755).", "HSE06 relaxations and searches for lower states under strain of the perfect supercell, in the DFT code, 4 runs (168 atoms): 36 to 72 s each on one H200.", "HSE06 relaxations and searches for lower states under strain of the perfect supercell, in the DFT code (168 atoms): 38 s on one H100.", "HSE06 relaxations and searches for lower states under strain, in the DFT code, 3 runs (168 atoms): 7,198 to 9,248 s each on 8 vCPUs (Intel Xeon).", "DD-r²SCAN relaxation and search for lower states of the perfect supercell, in the DFT code (168 atoms): 33 s on one H100.", "DD-r²SCAN relaxation and search for lower states, in the DFT code, 3 runs (168 atoms): 32 to 51 s each on one H100.", "r²SCAN relaxation and search for lower states of the perfect supercell, in the DFT code (168 atoms): 95 s on 8 vCPUs (AMD EPYC).", "r²SCAN relaxation and search for lower states, in the DFT code, 3 runs (168 atoms): 164 to 388 s each on 8 vCPUs (AMD EPYC 9755, Intel Xeon)."]}